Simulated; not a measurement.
{"material": "amorphous La₆₅Si₃₅ oxynitride with 12% N", "family": "silicate, aluminate and oxynitride glasses", "design": {"Al": 0, "Mg": 0, "Sr": 0, "La": 65, "Y": 0, "Sc": 0, "Ta": 0, "Ti": 0, "nitrogen": 12}, "nominal_atomic_percent": {"La": 25.19, "Si": 13.56, "O": 53.89, "N": 7.35}, "method": "One small cell of this glass, which a learned potential quenched from the melt. r²SCAN in the DFT code relaxed the atoms without spin, in a cell whose volume the potential had set, and HSE06 was run on the result. A gap lies between a cell's highest filled and lowest empty levels at Γ, so tail and defect states count. The formation energy is from the elements' crystals and O₂ and N₂ molecules, with no correction. The quench is many orders of magnitude faster than any real melt's, and the glass has no hydrogen or pores, so a deposited film may be denser or lighter. This composition may crystallise, unmix or lose nitrogen when it is really melted.", "check_against_measurements": "None of these values has been checked against measurements.", "atoms_in_the_cell": {"La": 20, "N": 6, "O": 43, "Si": 11}, "shows_crystalline_order": false, "formation_energy_ev_per_atom": -3.212, "r2scan_gap_ev": 3.615, "hse06_gap_ev": 4.591, "relaxation": {"converged": true, "steps": 8, "energy_change_ev": -0.169, "largest_force_left_ev_per_angstrom": 0.045}, "structure_from_the_learned_potential": {"cubic_cell_side_angstrom": 10.693, "positions_angstrom": {"La": [[2.678, 9.198, 10.33], [10.369, 6.927, 1.807], [5.711, 1.952, 7.068], [3.241, 7.244, 3.42], [6.612, 8.933, 0.668], [0.16, 3.272, 1.204], [7.232, 5.781, 6.007], [9.105, 7.627, 9.097], [2.12, 2.579, 5.158], [2.351, 2.055, 8.899], [0.048, 7.069, 5.735], [7.025, 9.081, 4.481], [7.881, 1.892, 3.958], [9.719, 3.808, 7.896], [4.758, 2.062, 0.82], [6.86, 5.614, 2.108], [0.567, 10.404, 3.177], [10.196, 0.179, 6.957], [3.236, 9.832, 6.134], [3.484, 6.264, 7.296]], "N": [[8.856, 10.205, 9.81], [4.257, 5.495, 1.376], [6.301, 10.475, 8.405], [6.612, 4.058, 0.099], [3.37, 4.253, 3.642], [2.603, 6.55, 9.837]], "O": [[9.054, 10.544, 4.224], [8.226, 7.156, 0.862], [0.546, 4.768, 5.094], [1.168, 5.762, 7.78], [4.846, 6.148, 5.031], [2.919, 9.401, 2.074], [0.256, 9.025, 0.411], [3.45, 1.302, 6.94], [9.543, 4.846, 2.884], [5.018, 5.701, 9.358], [10.592, 6.126, 10.188], [6.761, 7.964, 9.148], [5.314, 0.078, 2.098], [4.661, 3.072, 9.193], [4.198, 3.898, 6.137], [4.399, 9.326, 4.173], [1.558, 5.374, 1.962], [8.462, 7.135, 4.67], [2.501, 7.576, 5.734], [8.82, 3.736, 5.285], [9.006, 5.974, 7.403], [10.651, 2.601, 3.684], [3.068, 0.878, 3.519], [0.798, 8.061, 3.491], [0.791, 0.125, 9.227], [4.584, 7.891, 0.238], [6.709, 4.164, 7.947], [1.21, 0.019, 5.395], [9.205, 3.198, 10.168], [6.416, 8.235, 6.578], [3.486, 0.632, 10.36], [0.652, 2.325, 7.138], [6.169, 4.075, 4.198], [8.07, 2.617, 1.789], [6.348, 0.781, 5.195], [1.176, 3.993, 9.651], [10.649, 0.87, 0.976], [2.684, 3.131, 1.215], [10.278, 8.662, 7.327], [7.094, 1.493, 10.276], [8.32, 1.504, 7.885], [6.249, 7.787, 2.663], [4.281, 8.608, 8.038]], "Si": [[5.948, 8.853, 8.038], [2.986, 4.541, 2.018], [1.262, 5.628, 9.428], [3.967, 10.344, 2.938], [7.799, 2.871, 0.208], [4.086, 6.355, 10.614], [10.064, 4.067, 4.242], [7.698, 0.497, 9.051], [4.651, 4.528, 4.673], [10.413, 10.466, 10.459], [5.816, 4.257, 9.318]]}}, "structure_relaxed_by_dft": {"cubic_cell_side_angstrom": 10.693, "positions_angstrom": {"La": [[2.721, 9.215, 10.339], [10.42, 6.913, 1.778], [5.737, 1.96, 7.052], [3.385, 7.259, 3.391], [6.586, 8.915, 0.73], [0.114, 3.268, 1.213], [7.229, 5.769, 5.984], [9.067, 7.659, 9.061], [2.106, 2.571, 5.182], [2.395, 2.088, 8.941], [0.056, 7.078, 5.717], [7.017, 9.066, 4.495], [7.862, 1.862, 3.918], [9.751, 3.849, 7.873], [4.781, 2.086, 0.855], [6.879, 5.601, 2.135], [0.521, 10.367, 3.142], [10.244, 0.198, 7.094], [3.215, 9.863, 6.117], [3.508, 6.297, 7.285]], "N": [[8.924, 10.224, 9.726], [4.219, 5.436, 1.364], [6.364, 10.481, 8.339], [6.614, 4.088, 0.094], [3.324, 4.246, 3.644], [2.563, 6.583, 9.866]], "O": [[8.931, 10.451, 3.882], [8.211, 7.226, 0.931], [0.503, 4.731, 5.135], [1.212, 5.758, 7.763], [4.826, 6.099, 5.048], [2.974, 9.472, 2.097], [0.261, 9.042, 0.45], [3.446, 1.29, 6.984], [9.513, 4.848, 2.918], [4.994, 5.725, 9.36], [10.543, 6.131, 10.116], [6.725, 7.991, 9.205], [5.386, 0.103, 2.187], [4.653, 3.1, 9.213], [4.175, 3.834, 6.107], [4.439, 9.328, 4.209], [1.516, 5.31, 1.927], [8.423, 7.118, 4.629], [2.517, 7.604, 5.729], [8.792, 3.699, 5.295], [9.051, 6.012, 7.337], [10.622, 2.587, 3.681], [3.168, 0.894, 3.645], [0.8, 8.055, 3.459], [0.884, 0.089, 9.246], [4.567, 7.853, 0.276], [6.679, 4.2, 7.943], [1.136, 0.037, 5.388], [9.197, 3.228, 10.139], [6.372, 8.183, 6.62], [3.611, 0.623, 10.353], [0.692, 2.34, 7.192], [6.134, 4.044, 4.174], [8.064, 2.634, 1.745], [6.428, 0.751, 5.226], [1.18, 4.011, 9.662], [10.681, 0.889, 0.939], [2.648, 3.062, 1.241], [10.273, 8.655, 7.307], [7.102, 1.502, 10.255], [8.34, 1.556, 7.88], [6.076, 7.696, 2.674], [4.258, 8.673, 8.072]], "Si": [[5.934, 8.866, 8.065], [2.948, 4.495, 2.014], [1.244, 5.641, 9.416], [4.019, 10.375, 2.995], [7.795, 2.893, 0.173], [4.051, 6.331, 10.626], [10.037, 4.042, 4.259], [7.722, 0.52, 9.031], [4.62, 4.49, 4.663], [10.448, 10.464, 10.451], [5.804, 4.287, 9.318]]}}, "run_times": ["a learned potential's quench at 7 K/ps in LAMMPS, 4 melts to a run, 4 runs (400 atoms): 2,593 to 2,724 s each on 4 vCPUs (AMD EPYC).", "a learned potential's quench of 6 small cells in LAMMPS (80 atoms): 205 s on 4 vCPUs (AMD EPYC).", "r²SCAN relaxation, 6 runs (80 atoms): 35 to 136 s each on 16 vCPUs (AMD EPYC, Intel Xeon).", "r²SCAN single point, 6 runs (80 atoms): 7 to 15 s each on 16 vCPUs (AMD EPYC, Intel Xeon).", "HSE06 single point, 6 runs (80 atoms): 22 to 26 s each on 16 vCPUs (AMD EPYC, Intel Xeon)."]}